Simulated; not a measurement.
{"series": "Thermal ALD on Pt(111) from Pt(acac)2", "what_changes": "the co-reactant", "about": "These values are gathered from the members' own records, and the series may have further members that aren't given here. A pair of members is compared in the methods that have both. The methods disagree on it if two put it in opposite orders, each by more than any stated margin, and it's otherwise too close to tell if one is within that margin. Signs are counted likewise. A percentage is null where the mean size is within the margin. Agreement between methods doesn't show that they're right.", "quantities": [{"quantity": "the lowest temperature at which the film grows, limited or not, in K", "methods_and_checks": ["Our own mean-field simulations of thermal ALD on one face of the film, every 25 °C from 50 to 650 °C, with rate constants from plane-wave DFT: rev-vdW-DF2's structures and vibrations, and each functional's single points. The model has only the film's own surface and buries free carbon only where a quantity says so, so it can miss the decomposition that ends a real window. It assumes that by-products never return, so that an uphill cycle can run, that a dose of Si or B limits itself, and that just one layer of a compound film can react in a cycle, and mixes freely. It also assumes that H and a co-reactant's own species don't crowd the precursor's, though in DFT's layers they do. Many windows rest on that, so a note gives rev-vdW-DF2's value with shared crowding where it differs. Each cycle has its own list of steps, whose choice can change a carbon-bearing precursor's growth hundreds of times, and decide whether there is any. A full layer can jam, since a step's products need their whole size in it, which can give a false lack of growth. Growth can be very sensitive to those sizes: making one residue 7% smaller cut one cycle's a hundredfold, and giving fragments that differ only in H their own sizes, in place of one, moved some onsets by over 200 K, in several functionals alike. Growth counts as the film's where it's near its composition, the precursor doesn't go on depositing with its residues, and no one foreign solid stays favoured, with over one atom a nm² of its foreign elements on the face, through all the doses (in unlimited growth, the precursor's) of the last cycle, or of most of the last ones where they swing. One usually is after some dose, so a real film may be impure. Growth doesn't count as self-limited where a longer dose of the precursor, or of a co-reactant with Al or Zn, was found to raise the deposit steeply, to several layers. All four functionals put every checked deposition from a halide, a carbonyl or RuO4 too far uphill, by about half of its enthalpy's mean size, so a lack of growth, or etching, may be false even where they agree. This model missed our pass mark against published processes (70% of each outcome right, and temperatures within 50 K, better than guessing their median and 75% in order). So did an earlier version, whose cases guided its changes. It ran at its own doses, on flat faces, and is fitted to no case, but wasn't built blind to any. Growth counted, self-limited or not, at any temperature that the paper tried, unless one foreign solid stayed favoured. The figures are rev-vdW-DF2's. Its new cases are too few for a pass. Of 6 processes that grew the metal, it grew it in 3, but all of those are just old cases with one more dose. In 6 that grew an oxide or a nitride, it grew no metal, but nothing else either. For 7 precursors, its temperatures of decomposition were a mean 219 K from the published ones (42% of the absolute temperature; +162 K with its sign), or 120 K (23%; +40 K) if their carbon can become graphite, against 85 K for guessing their median. Many of the published ones are only upper bounds, and one is disputed. On the old cases, which are no test of the changes, it grew the metal in 19 of the 24 that did (RPBE in 4, and rev-vdW-DF2 in 2 if every adsorbate crowds every other), and wrongly in 3 of the 11 that didn't. It was off by 78 K (16%; +58 K) in 18 lowest reported temperatures of growth, against 47 K for guessing, and by 267 K (50%; +255 K) in 8 of decomposition, or 126 K (24%; +37 K) with graphite, against 86 K. Temperatures outside 50 to 650 °C count as those ends, and without graphite 9 of the 15 precursors didn't decompose below 650 °C. Most of the processes that grew the metal burn the ligands of Ru, Rh or Ir, and none confirms the model's growth from a chloride, or of a silicide or an aluminide. The model also missed our pass mark on published processes for Co, Cu, Ni, Pt, W and four nitrides, with no silicide or aluminide among them. They were listed beforehand, but the model was then changed after runs on closely related cycles, and a few weren't calculated. In rev-vdW-DF2 it grew the metal in 13 of 15 that did (7 if every adsorbate crowds every other, and 4 in RPBE), though two of those were only a Cu precursor's own decomposition. The count stayed at 13 until more of nitrogen's steps were added, which made it 14, but that came after these results had been seen, so the gain is no test. It grew the metal in just 2 of 12 more that had been set aside as poorer tests. It grew a conducting nitride in 2 of 10 that did, and only from 450 °C. Of 28 that gave an oxide, another nitride or nothing, it wrongly grew the conductor in 11 (4 with that crowding), and nothing in 14. With O₂ or O₃ as the only co-reactant, all 12 processes of Co, Cu, Ni and W really gave oxides, but it gave the metal in 7. It was off by a mean 122 K (23% of the absolute temperature; +89 K with its sign) in 11 lowest reported temperatures of growth, most of all on the nitrides, against 79 K for guessing their median. In 11 temperatures of decomposition, many only bounds and none on Cu or Ni, it was off by 264 K (51%; +264 K), or 135 K (26%; +84 K) with graphite, against 66 K. Those figures count as 650 °C the 2 that didn't grow below that, and the 7 that didn't decompose (1 with graphite)."], "members": [{"member": "(CH3)2NNH2", "note": "None up to 923 K in rev-vdW-DF2, r²SCAN+rVV10, optB88-vdW and RPBE. With shared crowding, 598 K. The cycles already deposit from 548 K in rev-vdW-DF2 (solid C), 548 K in r²SCAN+rVV10 (solid C) and 548 K in optB88-vdW (solid C), and only the favouring of that solid keeps this from counting. How much of it would form wasn't calculated. The precursor's carbon has no sink in the model's main runs, so any that stays shuts the face, and limits the growth by assumption. A lack of deposition by the precursor alone, or a window's upper end, is therefore no sign that it's stable."}, {"member": "(CH3)3CNH2", "note": "None up to 923 K in rev-vdW-DF2, r²SCAN+rVV10, optB88-vdW and RPBE. The cycles already deposit from 623 K in optB88-vdW (solid C), and only the favouring of that solid keeps this from counting. How much of it would form wasn't calculated. The precursor's carbon has no sink in the model's main runs, so any that stays shuts the face, and limits the growth by assumption. A lack of deposition by the precursor alone, or a window's upper end, is therefore no sign that it's stable."}, {"member": "Al(CH3)3", "note": "None up to 923 K in rev-vdW-DF2, r²SCAN+rVV10, optB88-vdW and RPBE. The precursor's carbon has no sink in the model's main runs, so any that stays shuts the face, and limits the growth by assumption. A lack of deposition by the precursor alone, or a window's upper end, is therefore no sign that it's stable. Near or below the simulated amounts of Al(CH3)*, DFT's layers rebuild the face or react, so their saturation is unsure, and a real face may go on reacting."}, {"member": "AlH3(N(CH3)3)", "note": "None up to 923 K in rev-vdW-DF2, r²SCAN+rVV10, optB88-vdW and RPBE. The precursor's carbon has no sink in the model's main runs, so any that stays shuts the face, and limits the growth by assumption. A lack of deposition by the precursor alone, or a window's upper end, is therefore no sign that it's stable."}, {"member": "B2H6", "note": "None up to 923 K in rev-vdW-DF2, r²SCAN+rVV10, optB88-vdW and RPBE. The cycles already deposit from 648 K in r²SCAN+rVV10 (solid B) and 598 K in optB88-vdW (solid B), and only the favouring of that solid keeps this from counting. How much of it would form wasn't calculated. The precursor's carbon has no sink in the model's main runs, so any that stays shuts the face, and limits the growth by assumption. A lack of deposition by the precursor alone, or a window's upper end, is therefore no sign that it's stable. Near or below the simulated amounts of B*, DFT's layers rebuild the face or react, so their saturation is unsure, and a real face may go on reacting."}, {"member": "CH3CH(CH3)OH", "note": "None up to 923 K in rev-vdW-DF2, r²SCAN+rVV10, optB88-vdW and RPBE. The cycles already deposit from 798 K in r²SCAN+rVV10 (solid C) and 623 K in optB88-vdW (solid C), and only the favouring of that solid keeps this from counting. How much of it would form wasn't calculated. The precursor's carbon has no sink in the model's main runs, so any that stays shuts the face, and limits the growth by assumption. A lack of deposition by the precursor alone, or a window's upper end, is therefore no sign that it's stable."}, {"member": "CH3CH2I and then H2", "note": "None up to 923 K in RPBE. With shared crowding, 423 K. The cycles already deposit from 348 K in rev-vdW-DF2 (solid C), 398 K in r²SCAN+rVV10 (solid C) and 348 K in optB88-vdW (solid C), and only the favouring of that solid keeps this from counting. How much of it would form wasn't calculated. At 300 °C rev-vdW-DF2 favours solid C after Pt(acac)2, by 1.09 eV an atom; and C after CH3CH2I, by 0.98 eV an atom. The model keeps such atoms on top, for another dose to remove, so a real film may be less pure, or that solid. The precursor's carbon has no sink in the model's main runs, so any that stays shuts the face, and limits the growth by assumption. A lack of deposition by the precursor alone, or a window's upper end, is therefore no sign that it's stable.", "rev-vdW-DF2": 398.0, "r²SCAN+rVV10": 423.0, "optB88-vdW": 423.0}, {"member": "CH3CH2OH", "note": "None up to 923 K in rev-vdW-DF2, r²SCAN+rVV10, optB88-vdW and RPBE. The cycles already deposit from 623 K in optB88-vdW (solid C), and only the favouring of that solid keeps this from counting. How much of it would form wasn't calculated. The precursor's carbon has no sink in the model's main runs, so any that stays shuts the face, and limits the growth by assumption. A lack of deposition by the precursor alone, or a window's upper end, is therefore no sign that it's stable."}, {"member": "CH3OH", "note": "None up to 923 K in rev-vdW-DF2, r²SCAN+rVV10, optB88-vdW and RPBE. The cycles already deposit from 698 K in rev-vdW-DF2 (solid C), 648 K in r²SCAN+rVV10 (solid C) and 598 K in optB88-vdW (solid C), and only the favouring of that solid keeps this from counting. How much of it would form wasn't calculated. The precursor's carbon has no sink in the model's main runs, so any that stays shuts the face, and limits the growth by assumption. A lack of deposition by the precursor alone, or a window's upper end, is therefore no sign that it's stable. Growth counts as self-limited at 550 to 650 °C in r²SCAN+rVV10, though it's unlimited at a lower temperature. Only thresholds tell the two apart, so it may still rise in step with the dose."}, {"member": "H2", "note": "None up to 923 K in RPBE. With shared crowding, 398 K. The cycles already deposit from 348 K in rev-vdW-DF2 (solid C) and 323 K in optB88-vdW (solid C), and only the favouring of that solid keeps this from counting. How much of it would form wasn't calculated. At 300 °C rev-vdW-DF2 favours solid C after Pt(acac)2, by 1.09 eV an atom. The model keeps such atoms on top, for another dose to remove, so a real film may be less pure, or that solid. The precursor's carbon has no sink in the model's main runs, so any that stays shuts the face, and limits the growth by assumption. A lack of deposition by the precursor alone, or a window's upper end, is therefore no sign that it's stable.", "rev-vdW-DF2": 423.0, "r²SCAN+rVV10": 373.0, "optB88-vdW": 448.0}, {"member": "H2O", "note": "None up to 923 K in RPBE. With shared crowding, 773 K. The cycles already deposit from 523 K in rev-vdW-DF2 (solid C), 548 K in r²SCAN+rVV10 (solid C) and 523 K in optB88-vdW (solid C), and only the favouring of that solid keeps this from counting. How much of it would form wasn't calculated. At 375 °C rev-vdW-DF2 favours solid C after Pt(acac)2, by 1.14 eV an atom. The model keeps such atoms on top, for another dose to remove, so a real film may be less pure, or that solid. The precursor's carbon has no sink in the model's main runs, so any that stays shuts the face, and limits the growth by assumption. A lack of deposition by the precursor alone, or a window's upper end, is therefore no sign that it's stable.", "rev-vdW-DF2": 623.0, "r²SCAN+rVV10": 598.0, "optB88-vdW": 623.0}, {"member": "H2O2", "note": "None up to 923 K in RPBE. With shared crowding, 573 K. The cycles already deposit from 373 K in rev-vdW-DF2 (solid C), 373 K in r²SCAN+rVV10 (solid C) and 373 K in optB88-vdW (solid C), and only the favouring of that solid keeps this from counting. How much of it would form wasn't calculated. At 300 °C rev-vdW-DF2 favours solid C after Pt(acac)2, by 1.09 eV an atom; and Pt3O4 after H2O2, by 0.27 eV an atom. The model keeps such atoms on top, for another dose to remove, so a real film may be less pure, or that solid. The precursor's carbon has no sink in the model's main runs, so any that stays shuts the face, and limits the growth by assumption. A lack of deposition by the precursor alone, or a window's upper end, is therefore no sign that it's stable. PtO2 leaves as fast as its vapour pressure in the model allows at 425 to 525 °C in rev-vdW-DF2; 625 to 650 °C in r²SCAN+rVV10; 450 to 600 °C in optB88-vdW. That rate is an upper bound, and the pressure can be several powers of ten off, so any etching, onset or end of growth there is unsure. Such swings need the model's uniform layer, and may not be real. Up to 400 °C the film is etched as PtO2 in only some functionals (225 to 400 °C in RPBE), so that may be their error. At 225 °C that gas's vapour pressure is about 1e-15 Pa in rev-vdW-DF2, 1e-23 Pa in r²SCAN+rVV10, 1e-16 Pa in optB88-vdW and 1e0 Pa in RPBE. Near or below the simulated amounts of O*, DFT's layers rebuild the face or react, so their saturation is unsure, and a real face may go on reacting.", "rev-vdW-DF2": 473.0, "r²SCAN+rVV10": 423.0, "optB88-vdW": 523.0}, {"member": "HCHO", "note": "None up to 923 K in rev-vdW-DF2, r²SCAN+rVV10, optB88-vdW and RPBE. The cycles already deposit from 473 K in rev-vdW-DF2 (solid C), 498 K in r²SCAN+rVV10 (solid C) and 473 K in optB88-vdW (solid C), and only the favouring of that solid keeps this from counting. How much of it would form wasn't calculated. The precursor's carbon has no sink in the model's main runs, so any that stays shuts the face, and limits the growth by assumption. A lack of deposition by the precursor alone, or a window's upper end, is therefore no sign that it's stable."}, {"member": "HCOOH", "note": "None up to 923 K in RPBE. The cycles already deposit from 573 K in rev-vdW-DF2 (solid C), 498 K in r²SCAN+rVV10 (solid C) and 573 K in optB88-vdW (solid C), and only the favouring of that solid keeps this from counting. How much of it would form wasn't calculated. At 375 °C rev-vdW-DF2 favours solid C after Pt(acac)2, by 1.14 eV an atom. The model keeps such atoms on top, for another dose to remove, so a real film may be less pure, or that solid. The precursor's carbon has no sink in the model's main runs, so any that stays shuts the face, and limits the growth by assumption. A lack of deposition by the precursor alone, or a window's upper end, is therefore no sign that it's stable. Growth counts as self-limited at 325 to 350 °C in optB88-vdW, though it's unlimited at a lower temperature. Only thresholds tell the two apart, so it may still rise in step with the dose. At 300 °C in rev-vdW-DF2 the cycles don't settle, but swing, and their mean is given. Such swings need the model's uniform layer, and may not be real.", "rev-vdW-DF2": 623.0, "r²SCAN+rVV10": 673.0, "optB88-vdW": 623.0}, {"member": "HI and then H2", "note": "None up to 923 K in RPBE. With shared crowding, 448 K. The cycles already deposit from 373 K in rev-vdW-DF2 (solid C) and 323 K in optB88-vdW (solid C), and only the favouring of that solid keeps this from counting. How much of it would form wasn't calculated. At 300 °C rev-vdW-DF2 favours solid C after Pt(acac)2, by 1.09 eV an atom; and C after HI, by 0.51 eV an atom. The model keeps such atoms on top, for another dose to remove, so a real film may be less pure, or that solid. The precursor's carbon has no sink in the model's main runs, so any that stays shuts the face, and limits the growth by assumption. A lack of deposition by the precursor alone, or a window's upper end, is therefore no sign that it's stable.", "rev-vdW-DF2": 423.0, "r²SCAN+rVV10": 373.0, "optB88-vdW": 548.0}, {"member": "N2H4", "note": "None up to 923 K in RPBE. With shared crowding, 573 K. The cycles already deposit from 398 K in rev-vdW-DF2 (solid C), 423 K in r²SCAN+rVV10 (solid C) and 398 K in optB88-vdW (solid C), and only the favouring of that solid keeps this from counting. How much of it would form wasn't calculated. At 375 °C rev-vdW-DF2 favours solid C after Pt(acac)2, by 1.08 eV an atom. The model keeps such atoms on top, for another dose to remove, so a real film may be less pure, or that solid. The precursor's carbon has no sink in the model's main runs, so any that stays shuts the face, and limits the growth by assumption. A lack of deposition by the precursor alone, or a window's upper end, is therefore no sign that it's stable.", "rev-vdW-DF2": 598.0, "r²SCAN+rVV10": 548.0, "optB88-vdW": 573.0}, {"member": "N2O", "note": "None up to 923 K in RPBE. With shared crowding, 748 K. The cycles already deposit from 473 K in rev-vdW-DF2 (solid C), 498 K in r²SCAN+rVV10 (solid C) and 448 K in optB88-vdW (solid C), and only the favouring of that solid keeps this from counting. How much of it would form wasn't calculated. The precursor's carbon has no sink in the model's main runs, so any that stays shuts the face, and limits the growth by assumption. A lack of deposition by the precursor alone, or a window's upper end, is therefore no sign that it's stable.", "rev-vdW-DF2": 723.0, "r²SCAN+rVV10": 723.0, "optB88-vdW": 573.0}, {"member": "NH3", "note": "None up to 923 K in RPBE. With shared crowding, 698 K. The cycles already deposit from 523 K in rev-vdW-DF2 (solid C), 548 K in r²SCAN+rVV10 (solid C) and 523 K in optB88-vdW (solid C), and only the favouring of that solid keeps this from counting. How much of it would form wasn't calculated. At 350 °C rev-vdW-DF2 favours solid C after Pt(acac)2, by 1.08 eV an atom. The model keeps such atoms on top, for another dose to remove, so a real film may be less pure, or that solid. The precursor's carbon has no sink in the model's main runs, so any that stays shuts the face, and limits the growth by assumption. A lack of deposition by the precursor alone, or a window's upper end, is therefore no sign that it's stable.", "rev-vdW-DF2": 573.0, "r²SCAN+rVV10": 573.0, "optB88-vdW": 573.0}, {"member": "NH3 and then H2", "note": "None up to 923 K in RPBE. With shared crowding, 423 K. The cycles already deposit from 373 K in rev-vdW-DF2 (solid C) and 323 K in optB88-vdW (solid C), and only the favouring of that solid keeps this from counting. How much of it would form wasn't calculated. At 300 °C rev-vdW-DF2 favours solid C after Pt(acac)2, by 1.09 eV an atom. The model keeps such atoms on top, for another dose to remove, so a real film may be less pure, or that solid. The precursor's carbon has no sink in the model's main runs, so any that stays shuts the face, and limits the growth by assumption. A lack of deposition by the precursor alone, or a window's upper end, is therefore no sign that it's stable.", "rev-vdW-DF2": 398.0, "r²SCAN+rVV10": 398.0, "optB88-vdW": 448.0}, {"member": "O2", "note": "None up to 923 K in RPBE. With shared crowding, 573 K. The cycles already deposit from 398 K in rev-vdW-DF2 (solid C), 423 K in r²SCAN+rVV10 (solid C) and 398 K in optB88-vdW (solid C), and only the favouring of that solid keeps this from counting. How much of it would form wasn't calculated. At 325 °C rev-vdW-DF2 favours solid C after Pt(acac)2, by 1.12 eV an atom; and Pt3O4 after O2, by 0.10 eV an atom. The model keeps such atoms on top, for another dose to remove, so a real film may be less pure, or that solid. The precursor's carbon has no sink in the model's main runs, so any that stays shuts the face, and limits the growth by assumption. A lack of deposition by the precursor alone, or a window's upper end, is therefore no sign that it's stable. PtO2 leaves as fast as its vapour pressure in the model allows at 450 to 500 °C in optB88-vdW. That rate is an upper bound, and the pressure can be several powers of ten off, so any etching, onset or end of growth there is unsure. Up to 400 °C the film is etched as PtO2 in only some functionals (300 to 400 °C in RPBE), so that may be their error. At 300 °C that gas's vapour pressure is about 1e-11 Pa in rev-vdW-DF2, 1e-18 Pa in r²SCAN+rVV10, 1e-12 Pa in optB88-vdW and 1e2 Pa in RPBE.", "rev-vdW-DF2": 523.0, "r²SCAN+rVV10": 598.0, "optB88-vdW": 523.0}, {"member": "O2 and then CH3OH", "note": "None up to 923 K in RPBE. The cycles already deposit from 423 K in rev-vdW-DF2 (solid C), 423 K in r²SCAN+rVV10 (solid C) and 398 K in optB88-vdW (solid C), and only the favouring of that solid keeps this from counting. How much of it would form wasn't calculated. At 325 °C rev-vdW-DF2 favours solid C after Pt(acac)2, by 1.12 eV an atom; and Pt3O4 after O2, by 0.10 eV an atom; and C after CH3OH, by 0.09 eV an atom. The model keeps such atoms on top, for another dose to remove, so a real film may be less pure, or that solid. Its outcome depends on steps whose tops weren't found. The precursor's carbon has no sink in the model's main runs, so any that stays shuts the face, and limits the growth by assumption. A lack of deposition by the precursor alone, or a window's upper end, is therefore no sign that it's stable. PtO2 leaves as fast as its vapour pressure in the model allows at 450 to 500 °C in optB88-vdW. That rate is an upper bound, and the pressure can be several powers of ten off, so any etching, onset or end of growth there is unsure. Up to 400 °C the film is etched as PtO2 in only some functionals (300 to 400 °C in RPBE), so that may be their error. At 300 °C that gas's vapour pressure is about 1e-11 Pa in rev-vdW-DF2, 1e-18 Pa in r²SCAN+rVV10, 1e-12 Pa in optB88-vdW and 1e2 Pa in RPBE.", "rev-vdW-DF2": 523.0, "r²SCAN+rVV10": 598.0, "optB88-vdW": 498.0}, {"member": "O2 and then H2", "note": "None up to 923 K in RPBE. With shared crowding, 348 K. The cycles already deposit from 323 K in rev-vdW-DF2 (solid C) and 323 K in optB88-vdW (solid C), and only the favouring of that solid keeps this from counting. How much of it would form wasn't calculated. At 300 °C rev-vdW-DF2 favours solid C after Pt(acac)2, by 1.09 eV an atom; and Pt3O4 after O2, by 0.12 eV an atom. The model keeps such atoms on top, for another dose to remove, so a real film may be less pure, or that solid. The precursor's carbon has no sink in the model's main runs, so any that stays shuts the face, and limits the growth by assumption. A lack of deposition by the precursor alone, or a window's upper end, is therefore no sign that it's stable. PtO2 leaves as fast as its vapour pressure in the model allows at 450 to 500 °C in optB88-vdW. That rate is an upper bound, and the pressure can be several powers of ten off, so any etching, onset or end of growth there is unsure. Up to 400 °C the film is etched as PtO2 in only some functionals (325 to 400 °C in RPBE), so that may be their error. At 325 °C that gas's vapour pressure is about 1e-10 Pa in rev-vdW-DF2, 1e-17 Pa in r²SCAN+rVV10, 1e-11 Pa in optB88-vdW and 1e3 Pa in RPBE.", "rev-vdW-DF2": 448.0, "r²SCAN+rVV10": 348.0, "optB88-vdW": 448.0}, {"member": "O2 and then NH3", "note": "None up to 923 K in RPBE. With shared crowding, 548 K. The cycles already deposit from 398 K in rev-vdW-DF2 (solid C), 398 K in r²SCAN+rVV10 (solid C) and 373 K in optB88-vdW (solid C), and only the favouring of that solid keeps this from counting. How much of it would form wasn't calculated. At 325 °C rev-vdW-DF2 favours solid C after Pt(acac)2, by 1.08 eV an atom; and Pt3O4 after O2, by 0.10 eV an atom. The model keeps such atoms on top, for another dose to remove, so a real film may be less pure, or that solid. The precursor's carbon has no sink in the model's main runs, so any that stays shuts the face, and limits the growth by assumption. A lack of deposition by the precursor alone, or a window's upper end, is therefore no sign that it's stable. PtO2 leaves as fast as its vapour pressure in the model allows at 450 to 500 °C in optB88-vdW. That rate is an upper bound, and the pressure can be several powers of ten off, so any etching, onset or end of growth there is unsure. Up to 400 °C the film is etched as PtO2 in only some functionals (325 and 400 °C in RPBE), so that may be their error. At 325 °C that gas's vapour pressure is about 1e-10 Pa in rev-vdW-DF2, 1e-17 Pa in r²SCAN+rVV10, 1e-11 Pa in optB88-vdW and 1e3 Pa in RPBE.", "rev-vdW-DF2": 498.0, "r²SCAN+rVV10": 548.0, "optB88-vdW": 498.0}, {"member": "O3", "note": "None up to 923 K in RPBE. With shared crowding, 548 K. The cycles already deposit from 423 K in r²SCAN+rVV10 (solid Pt3O4), and only the favouring of that solid keeps this from counting. How much of it would form wasn't calculated. At 300 °C rev-vdW-DF2 favours solid C after Pt(acac)2, by 1.09 eV an atom; and PtO2 after O3, by 0.67 eV an atom. The model keeps such atoms on top, for another dose to remove, so a real film may be less pure, or that solid. The precursor's carbon has no sink in the model's main runs, so any that stays shuts the face, and limits the growth by assumption. A lack of deposition by the precursor alone, or a window's upper end, is therefore no sign that it's stable. PtO2 leaves as fast as its vapour pressure in the model allows at 425 to 650 °C in rev-vdW-DF2; 625 to 650 °C in r²SCAN+rVV10; 450 to 650 °C in optB88-vdW; 75 to 300 °C in RPBE. That rate is an upper bound, and the pressure can be several powers of ten off, so any etching, onset or end of growth there is unsure. Near or below the simulated amounts of O*, DFT's layers rebuild the face or react, so their saturation is unsure, and a real face may go on reacting.", "rev-vdW-DF2": 448.0, "r²SCAN+rVV10": 448.0, "optB88-vdW": 473.0}, {"member": "O3 and then H2", "note": "None up to 923 K in RPBE. Perhaps lower in rev-vdW-DF2 and r²SCAN+rVV10. The cycles already deposit from 323 K in optB88-vdW (solid C), and only the favouring of that solid keeps this from counting. How much of it would form wasn't calculated. At 225 °C rev-vdW-DF2 favours solid C after Pt(acac)2, by 0.98 eV an atom; and PtO2 after O3, by 0.75 eV an atom. The model keeps such atoms on top, for another dose to remove, so a real film may be less pure, or that solid. The precursor's carbon has no sink in the model's main runs, so any that stays shuts the face, and limits the growth by assumption. A lack of deposition by the precursor alone, or a window's upper end, is therefore no sign that it's stable. PtO2 leaves as fast as its vapour pressure in the model allows at 425 to 650 °C in rev-vdW-DF2; 625 to 650 °C in r²SCAN+rVV10; 450 to 650 °C in optB88-vdW; 75 to 300 °C in RPBE. That rate is an upper bound, and the pressure can be several powers of ten off, so any etching, onset or end of growth there is unsure.", "rev-vdW-DF2": 323.0, "r²SCAN+rVV10": 323.0, "optB88-vdW": 348.0}, {"member": "Si2H6", "note": "None up to 923 K in rev-vdW-DF2, r²SCAN+rVV10, optB88-vdW and RPBE. The cycles already deposit from 648 K in r²SCAN+rVV10 (solid SiC) and 598 K in optB88-vdW (solid SiC), and only the favouring of that solid keeps this from counting. How much of it would form wasn't calculated. The precursor's carbon has no sink in the model's main runs, so any that stays shuts the face, and limits the growth by assumption. A lack of deposition by the precursor alone, or a window's upper end, is therefore no sign that it's stable. Near or below the simulated amounts of Si*, DFT's layers rebuild the face or react, so their saturation is unsure, and a real face may go on reacting."}, {"member": "SiH(CH3)3", "note": "None up to 923 K in rev-vdW-DF2, r²SCAN+rVV10, optB88-vdW and RPBE. The cycles already deposit from 648 K in r²SCAN+rVV10 (solid C) and 598 K in optB88-vdW (solid C), and only the favouring of that solid keeps this from counting. How much of it would form wasn't calculated. The precursor's carbon has no sink in the model's main runs, so any that stays shuts the face, and limits the growth by assumption. A lack of deposition by the precursor alone, or a window's upper end, is therefore no sign that it's stable. Near or below the simulated amounts of Si*, DFT's layers rebuild the face or react, so their saturation is unsure, and a real face may go on reacting."}, {"member": "SiH4", "note": "None up to 923 K in rev-vdW-DF2, r²SCAN+rVV10, optB88-vdW and RPBE. The cycles already deposit from 648 K in r²SCAN+rVV10 (solid Si) and 598 K in optB88-vdW (solid Si), and only the favouring of that solid keeps this from counting. How much of it would form wasn't calculated. The precursor's carbon has no sink in the model's main runs, so any that stays shuts the face, and limits the growth by assumption. A lack of deposition by the precursor alone, or a window's upper end, is therefore no sign that it's stable. Near or below the simulated amounts of Si*, DFT's layers rebuild the face or react, so their saturation is unsure, and a real face may go on reacting."}, {"member": "Zn(C2H5)2", "note": "None up to 923 K in rev-vdW-DF2, r²SCAN+rVV10, optB88-vdW and RPBE. The cycles already deposit from 623 K in optB88-vdW (solid C), and only the favouring of that solid keeps this from counting. How much of it would form wasn't calculated. The precursor's carbon has no sink in the model's main runs, so any that stays shuts the face, and limits the growth by assumption. A lack of deposition by the precursor alone, or a window's upper end, is therefore no sign that it's stable. Zn leaves as fast as its vapour pressure in the model allows at 75 °C in rev-vdW-DF2; 200 to 650 °C in r²SCAN+rVV10. That rate is an upper bound, and the pressure can be several powers of ten off, so any etching, onset or end of growth there is unsure."}, {"member": "chd", "note": "None up to 923 K in rev-vdW-DF2, r²SCAN+rVV10, optB88-vdW and RPBE. The cycles already deposit from 373 K in rev-vdW-DF2 (solid C), 398 K in r²SCAN+rVV10 (solid C) and 373 K in optB88-vdW (solid C), and only the favouring of that solid keeps this from counting. How much of it would form wasn't calculated. The precursor's carbon has no sink in the model's main runs, so any that stays shuts the face, and limits the growth by assumption. A lack of deposition by the precursor alone, or a window's upper end, is therefore no sign that it's stable. At 125 to 150 °C in optB88-vdW the cycles don't settle, but swing, and their mean is given. Such swings need the model's uniform layer, and may not be real."}], "agreement": {"margin": 25.0, "all methods": {"on_each_member's_sign": {"agree": 16, "disagree": 0}, "on_each_pair's_order": {"agree": 68, "disagree": 10, "too_close_to_tell": 42}}, "r²SCAN+rVV10 against rev-vdW-DF2": {"on_each_member's_sign": {"agree": 16, "disagree": 0}, "on_each_pair's_order": {"agree": 84, "disagree": 4, "too_close_to_tell": 32}, "mean_difference": -3.12, "mean_absolute_difference_as_percent_of_the_mean_size": 7.5, "mean_absolute_difference_in_changes_between_members_as_percent_of_their_mean_size": 47.1}, "optB88-vdW against rev-vdW-DF2": {"on_each_member's_sign": {"agree": 16, "disagree": 0}, "on_each_pair's_order": {"agree": 81, "disagree": 4, "too_close_to_tell": 35}, "mean_difference": 7.81, "mean_absolute_difference_as_percent_of_the_mean_size": 6.5, "mean_absolute_difference_in_changes_between_members_as_percent_of_their_mean_size": 44.5}}}, {"quantity": "the width of the film's window of self-limited growth up to 400 °C, in K (25 for each temperature in it)", "methods_and_checks": ["Our own mean-field simulations of thermal ALD on one face of the film, every 25 °C from 50 to 650 °C, with rate constants from plane-wave DFT: rev-vdW-DF2's structures and vibrations, and each functional's single points. The model has only the film's own surface and buries free carbon only where a quantity says so, so it can miss the decomposition that ends a real window. It assumes that by-products never return, so that an uphill cycle can run, that a dose of Si or B limits itself, and that just one layer of a compound film can react in a cycle, and mixes freely. It also assumes that H and a co-reactant's own species don't crowd the precursor's, though in DFT's layers they do. Many windows rest on that, so a note gives rev-vdW-DF2's value with shared crowding where it differs. Each cycle has its own list of steps, whose choice can change a carbon-bearing precursor's growth hundreds of times, and decide whether there is any. A full layer can jam, since a step's products need their whole size in it, which can give a false lack of growth. Growth can be very sensitive to those sizes: making one residue 7% smaller cut one cycle's a hundredfold, and giving fragments that differ only in H their own sizes, in place of one, moved some onsets by over 200 K, in several functionals alike. Growth counts as the film's where it's near its composition, the precursor doesn't go on depositing with its residues, and no one foreign solid stays favoured, with over one atom a nm² of its foreign elements on the face, through all the doses (in unlimited growth, the precursor's) of the last cycle, or of most of the last ones where they swing. One usually is after some dose, so a real film may be impure. Growth doesn't count as self-limited where a longer dose of the precursor, or of a co-reactant with Al or Zn, was found to raise the deposit steeply, to several layers. All four functionals put every checked deposition from a halide, a carbonyl or RuO4 too far uphill, by about half of its enthalpy's mean size, so a lack of growth, or etching, may be false even where they agree. This model missed our pass mark against published processes (70% of each outcome right, and temperatures within 50 K, better than guessing their median and 75% in order). So did an earlier version, whose cases guided its changes. It ran at its own doses, on flat faces, and is fitted to no case, but wasn't built blind to any. Growth counted, self-limited or not, at any temperature that the paper tried, unless one foreign solid stayed favoured. The figures are rev-vdW-DF2's. Its new cases are too few for a pass. Of 6 processes that grew the metal, it grew it in 3, but all of those are just old cases with one more dose. In 6 that grew an oxide or a nitride, it grew no metal, but nothing else either. For 7 precursors, its temperatures of decomposition were a mean 219 K from the published ones (42% of the absolute temperature; +162 K with its sign), or 120 K (23%; +40 K) if their carbon can become graphite, against 85 K for guessing their median. Many of the published ones are only upper bounds, and one is disputed. On the old cases, which are no test of the changes, it grew the metal in 19 of the 24 that did (RPBE in 4, and rev-vdW-DF2 in 2 if every adsorbate crowds every other), and wrongly in 3 of the 11 that didn't. It was off by 78 K (16%; +58 K) in 18 lowest reported temperatures of growth, against 47 K for guessing, and by 267 K (50%; +255 K) in 8 of decomposition, or 126 K (24%; +37 K) with graphite, against 86 K. Temperatures outside 50 to 650 °C count as those ends, and without graphite 9 of the 15 precursors didn't decompose below 650 °C. Most of the processes that grew the metal burn the ligands of Ru, Rh or Ir, and none confirms the model's growth from a chloride, or of a silicide or an aluminide. The model also missed our pass mark on published processes for Co, Cu, Ni, Pt, W and four nitrides, with no silicide or aluminide among them. They were listed beforehand, but the model was then changed after runs on closely related cycles, and a few weren't calculated. In rev-vdW-DF2 it grew the metal in 13 of 15 that did (7 if every adsorbate crowds every other, and 4 in RPBE), though two of those were only a Cu precursor's own decomposition. The count stayed at 13 until more of nitrogen's steps were added, which made it 14, but that came after these results had been seen, so the gain is no test. It grew the metal in just 2 of 12 more that had been set aside as poorer tests. It grew a conducting nitride in 2 of 10 that did, and only from 450 °C. Of 28 that gave an oxide, another nitride or nothing, it wrongly grew the conductor in 11 (4 with that crowding), and nothing in 14. With O₂ or O₃ as the only co-reactant, all 12 processes of Co, Cu, Ni and W really gave oxides, but it gave the metal in 7. It was off by a mean 122 K (23% of the absolute temperature; +89 K with its sign) in 11 lowest reported temperatures of growth, most of all on the nitrides, against 79 K for guessing their median. In 11 temperatures of decomposition, many only bounds and none on Cu or Ni, it was off by 264 K (51%; +264 K), or 135 K (26%; +84 K) with graphite, against 66 K. Those figures count as 650 °C the 2 that didn't grow below that, and the 7 that didn't decompose (1 with graphite)."], "members": [{"member": "(CH3)2NNH2", "note": "The precursor's carbon has no sink in the model's main runs, so any that stays shuts the face, and limits the growth by assumption. A lack of deposition by the precursor alone, or a window's upper end, is therefore no sign that it's stable.", "rev-vdW-DF2": 0.0, "r²SCAN+rVV10": 0.0, "optB88-vdW": 0.0, "RPBE": 0.0}, {"member": "(CH3)3CNH2", "note": "The precursor's carbon has no sink in the model's main runs, so any that stays shuts the face, and limits the growth by assumption. A lack of deposition by the precursor alone, or a window's upper end, is therefore no sign that it's stable.", "rev-vdW-DF2": 0.0, "r²SCAN+rVV10": 0.0, "optB88-vdW": 0.0, "RPBE": 0.0}, {"member": "Al(CH3)3", "note": "The precursor's carbon has no sink in the model's main runs, so any that stays shuts the face, and limits the growth by assumption. A lack of deposition by the precursor alone, or a window's upper end, is therefore no sign that it's stable. Near or below the simulated amounts of Al(CH3)*, DFT's layers rebuild the face or react, so their saturation is unsure, and a real face may go on reacting.", "rev-vdW-DF2": 0.0, "r²SCAN+rVV10": 0.0, "optB88-vdW": 0.0, "RPBE": 0.0}, {"member": "AlH3(N(CH3)3)", "note": "The precursor's carbon has no sink in the model's main runs, so any that stays shuts the face, and limits the growth by assumption. A lack of deposition by the precursor alone, or a window's upper end, is therefore no sign that it's stable.", "rev-vdW-DF2": 0.0, "r²SCAN+rVV10": 0.0, "optB88-vdW": 0.0, "RPBE": 0.0}, {"member": "B2H6", "note": "The precursor's carbon has no sink in the model's main runs, so any that stays shuts the face, and limits the growth by assumption. A lack of deposition by the precursor alone, or a window's upper end, is therefore no sign that it's stable. Near or below the simulated amounts of B*, DFT's layers rebuild the face or react, so their saturation is unsure, and a real face may go on reacting.", "rev-vdW-DF2": 0.0, "r²SCAN+rVV10": 0.0, "optB88-vdW": 0.0, "RPBE": 0.0}, {"member": "CH3CH(CH3)OH", "note": "The precursor's carbon has no sink in the model's main runs, so any that stays shuts the face, and limits the growth by assumption. A lack of deposition by the precursor alone, or a window's upper end, is therefore no sign that it's stable.", "rev-vdW-DF2": 0.0, "r²SCAN+rVV10": 0.0, "optB88-vdW": 0.0, "RPBE": 0.0}, {"member": "CH3CH2I and then H2", "note": "With shared crowding, 275 K. The precursor's own deposition leaves 50 K of rev-vdW-DF2's window if its carbon can also become graphite with no barrier. At 300 °C rev-vdW-DF2 favours solid C after Pt(acac)2, by 1.09 eV an atom; and C after CH3CH2I, by 0.98 eV an atom. The model keeps such atoms on top, for another dose to remove, so a real film may be less pure, or that solid. The precursor's carbon has no sink in the model's main runs, so any that stays shuts the face, and limits the growth by assumption. A lack of deposition by the precursor alone, or a window's upper end, is therefore no sign that it's stable.", "rev-vdW-DF2": 250.0, "r²SCAN+rVV10": 275.0, "optB88-vdW": 150.0, "RPBE": 0.0}, {"member": "CH3CH2OH", "note": "The precursor's carbon has no sink in the model's main runs, so any that stays shuts the face, and limits the growth by assumption. A lack of deposition by the precursor alone, or a window's upper end, is therefore no sign that it's stable.", "rev-vdW-DF2": 0.0, "r²SCAN+rVV10": 0.0, "optB88-vdW": 0.0, "RPBE": 0.0}, {"member": "CH3OH", "note": "The precursor's carbon has no sink in the model's main runs, so any that stays shuts the face, and limits the growth by assumption. A lack of deposition by the precursor alone, or a window's upper end, is therefore no sign that it's stable. Growth counts as self-limited at 550 to 650 °C in r²SCAN+rVV10, though it's unlimited at a lower temperature. Only thresholds tell the two apart, so it may still rise in step with the dose.", "rev-vdW-DF2": 0.0, "r²SCAN+rVV10": 0.0, "optB88-vdW": 0.0, "RPBE": 0.0}, {"member": "H2", "note": "The precursor's own deposition leaves 25 K of rev-vdW-DF2's window if its carbon can also become graphite with no barrier. At 300 °C rev-vdW-DF2 favours solid C after Pt(acac)2, by 1.09 eV an atom. The model keeps such atoms on top, for another dose to remove, so a real film may be less pure, or that solid. The precursor's carbon has no sink in the model's main runs, so any that stays shuts the face, and limits the growth by assumption. A lack of deposition by the precursor alone, or a window's upper end, is therefore no sign that it's stable.", "rev-vdW-DF2": 225.0, "r²SCAN+rVV10": 325.0, "optB88-vdW": 125.0, "RPBE": 0.0}, {"member": "H2O", "note": "With shared crowding, 0 K. The precursor's own deposition leaves 0 K of rev-vdW-DF2's window if its carbon can also become graphite with no barrier. At 375 °C rev-vdW-DF2 favours solid C after Pt(acac)2, by 1.14 eV an atom. The model keeps such atoms on top, for another dose to remove, so a real film may be less pure, or that solid. The precursor's carbon has no sink in the model's main runs, so any that stays shuts the face, and limits the growth by assumption. A lack of deposition by the precursor alone, or a window's upper end, is therefore no sign that it's stable.", "rev-vdW-DF2": 75.0, "optB88-vdW": 25.0, "RPBE": 0.0}, {"member": "H2O2", "note": "With shared crowding, 125 K. The precursor's own deposition leaves 0 K of rev-vdW-DF2's window if its carbon can also become graphite with no barrier. At 300 °C rev-vdW-DF2 favours solid C after Pt(acac)2, by 1.09 eV an atom; and Pt3O4 after H2O2, by 0.27 eV an atom. The model keeps such atoms on top, for another dose to remove, so a real film may be less pure, or that solid. The precursor's carbon has no sink in the model's main runs, so any that stays shuts the face, and limits the growth by assumption. A lack of deposition by the precursor alone, or a window's upper end, is therefore no sign that it's stable. PtO2 leaves as fast as its vapour pressure in the model allows at 425 to 525 °C in rev-vdW-DF2; 625 to 650 °C in r²SCAN+rVV10; 450 to 600 °C in optB88-vdW. That rate is an upper bound, and the pressure can be several powers of ten off, so any etching, onset or end of growth there is unsure. Such swings need the model's uniform layer, and may not be real. Up to 400 °C the film is etched as PtO2 in only some functionals (225 to 400 °C in RPBE), so that may be their error. At 225 °C that gas's vapour pressure is about 1e-15 Pa in rev-vdW-DF2, 1e-23 Pa in r²SCAN+rVV10, 1e-16 Pa in optB88-vdW and 1e0 Pa in RPBE. Near or below the simulated amounts of O*, DFT's layers rebuild the face or react, so their saturation is unsure, and a real face may go on reacting.", "rev-vdW-DF2": 225.0, "r²SCAN+rVV10": 275.0, "optB88-vdW": 125.0, "RPBE": 0.0}, {"member": "HCHO", "note": "The precursor's carbon has no sink in the model's main runs, so any that stays shuts the face, and limits the growth by assumption. A lack of deposition by the precursor alone, or a window's upper end, is therefore no sign that it's stable.", "rev-vdW-DF2": 0.0, "r²SCAN+rVV10": 0.0, "optB88-vdW": 0.0, "RPBE": 0.0}, {"member": "HCOOH", "note": "The precursor's own deposition leaves 0 K of rev-vdW-DF2's window if its carbon can also become graphite with no barrier. At 375 °C rev-vdW-DF2 favours solid C after Pt(acac)2, by 1.14 eV an atom. The model keeps such atoms on top, for another dose to remove, so a real film may be less pure, or that solid. The precursor's carbon has no sink in the model's main runs, so any that stays shuts the face, and limits the growth by assumption. A lack of deposition by the precursor alone, or a window's upper end, is therefore no sign that it's stable. Growth counts as self-limited at 325 to 350 °C in optB88-vdW, though it's unlimited at a lower temperature. Only thresholds tell the two apart, so it may still rise in step with the dose. At 300 °C in rev-vdW-DF2 the cycles don't settle, but swing, and their mean is given. Such swings need the model's uniform layer, and may not be real.", "rev-vdW-DF2": 75.0, "r²SCAN+rVV10": 25.0, "optB88-vdW": 25.0, "RPBE": 0.0}, {"member": "HI and then H2", "note": "With shared crowding, 250 K. The precursor's own deposition leaves 25 K of rev-vdW-DF2's window if its carbon can also become graphite with no barrier. At 300 °C rev-vdW-DF2 favours solid C after Pt(acac)2, by 1.09 eV an atom; and C after HI, by 0.51 eV an atom. The model keeps such atoms on top, for another dose to remove, so a real film may be less pure, or that solid. The precursor's carbon has no sink in the model's main runs, so any that stays shuts the face, and limits the growth by assumption. A lack of deposition by the precursor alone, or a window's upper end, is therefore no sign that it's stable.", "rev-vdW-DF2": 225.0, "r²SCAN+rVV10": 300.0, "RPBE": 0.0}, {"member": "N2H4", "note": "The precursor's own deposition leaves 0 K of rev-vdW-DF2's window if its carbon can also become graphite with no barrier. At 375 °C rev-vdW-DF2 favours solid C after Pt(acac)2, by 1.08 eV an atom. The model keeps such atoms on top, for another dose to remove, so a real film may be less pure, or that solid. The precursor's carbon has no sink in the model's main runs, so any that stays shuts the face, and limits the growth by assumption. A lack of deposition by the precursor alone, or a window's upper end, is therefore no sign that it's stable.", "r²SCAN+rVV10": 150.0, "RPBE": 0.0}, {"member": "N2O", "note": "The precursor's carbon has no sink in the model's main runs, so any that stays shuts the face, and limits the growth by assumption. A lack of deposition by the precursor alone, or a window's upper end, is therefore no sign that it's stable.", "rev-vdW-DF2": 0.0, "r²SCAN+rVV10": 0.0, "optB88-vdW": 75.0, "RPBE": 0.0}, {"member": "NH3", "note": "With shared crowding, 0 K. The precursor's own deposition leaves 0 K of rev-vdW-DF2's window if its carbon can also become graphite with no barrier. At 350 °C rev-vdW-DF2 favours solid C after Pt(acac)2, by 1.08 eV an atom. The model keeps such atoms on top, for another dose to remove, so a real film may be less pure, or that solid. The precursor's carbon has no sink in the model's main runs, so any that stays shuts the face, and limits the growth by assumption. A lack of deposition by the precursor alone, or a window's upper end, is therefore no sign that it's stable.", "rev-vdW-DF2": 125.0, "r²SCAN+rVV10": 125.0, "RPBE": 0.0}, {"member": "NH3 and then H2", "note": "With shared crowding, 200 K. The precursor's own deposition leaves 50 K of rev-vdW-DF2's window if its carbon can also become graphite with no barrier. At 300 °C rev-vdW-DF2 favours solid C after Pt(acac)2, by 1.09 eV an atom. The model keeps such atoms on top, for another dose to remove, so a real film may be less pure, or that solid. The precursor's carbon has no sink in the model's main runs, so any that stays shuts the face, and limits the growth by assumption. A lack of deposition by the precursor alone, or a window's upper end, is therefore no sign that it's stable.", "rev-vdW-DF2": 250.0, "r²SCAN+rVV10": 300.0, "optB88-vdW": 125.0, "RPBE": 0.0}, {"member": "O2", "note": "With shared crowding, 125 K. The precursor's own deposition leaves 0 K of rev-vdW-DF2's window if its carbon can also become graphite with no barrier. At 325 °C rev-vdW-DF2 favours solid C after Pt(acac)2, by 1.12 eV an atom; and Pt3O4 after O2, by 0.10 eV an atom. The model keeps such atoms on top, for another dose to remove, so a real film may be less pure, or that solid. The precursor's carbon has no sink in the model's main runs, so any that stays shuts the face, and limits the growth by assumption. A lack of deposition by the precursor alone, or a window's upper end, is therefore no sign that it's stable. PtO2 leaves as fast as its vapour pressure in the model allows at 450 to 500 °C in optB88-vdW. That rate is an upper bound, and the pressure can be several powers of ten off, so any etching, onset or end of growth there is unsure. Up to 400 °C the film is etched as PtO2 in only some functionals (300 to 400 °C in RPBE), so that may be their error. At 300 °C that gas's vapour pressure is about 1e-11 Pa in rev-vdW-DF2, 1e-18 Pa in r²SCAN+rVV10, 1e-12 Pa in optB88-vdW and 1e2 Pa in RPBE.", "optB88-vdW": 125.0, "RPBE": 0.0}, {"member": "O2 and then CH3OH", "note": "The precursor's own deposition leaves 0 K of rev-vdW-DF2's window if its carbon can also become graphite with no barrier. At 325 °C rev-vdW-DF2 favours solid C after Pt(acac)2, by 1.12 eV an atom; and Pt3O4 after O2, by 0.10 eV an atom; and C after CH3OH, by 0.09 eV an atom. The model keeps such atoms on top, for another dose to remove, so a real film may be less pure, or that solid. Its outcome depends on steps whose tops weren't found. The precursor's carbon has no sink in the model's main runs, so any that stays shuts the face, and limits the growth by assumption. A lack of deposition by the precursor alone, or a window's upper end, is therefore no sign that it's stable. PtO2 leaves as fast as its vapour pressure in the model allows at 450 to 500 °C in optB88-vdW. That rate is an upper bound, and the pressure can be several powers of ten off, so any etching, onset or end of growth there is unsure. Up to 400 °C the film is etched as PtO2 in only some functionals (300 to 400 °C in RPBE), so that may be their error. At 300 °C that gas's vapour pressure is about 1e-11 Pa in rev-vdW-DF2, 1e-18 Pa in r²SCAN+rVV10, 1e-12 Pa in optB88-vdW and 1e2 Pa in RPBE.", "optB88-vdW": 150.0, "RPBE": 0.0}, {"member": "O2 and then H2", "note": "The precursor's own deposition leaves 0 K of rev-vdW-DF2's window if its carbon can also become graphite with no barrier. At 300 °C rev-vdW-DF2 favours solid C after Pt(acac)2, by 1.09 eV an atom; and Pt3O4 after O2, by 0.12 eV an atom. The model keeps such atoms on top, for another dose to remove, so a real film may be less pure, or that solid. The precursor's carbon has no sink in the model's main runs, so any that stays shuts the face, and limits the growth by assumption. A lack of deposition by the precursor alone, or a window's upper end, is therefore no sign that it's stable. PtO2 leaves as fast as its vapour pressure in the model allows at 450 to 500 °C in optB88-vdW. That rate is an upper bound, and the pressure can be several powers of ten off, so any etching, onset or end of growth there is unsure. Up to 400 °C the film is etched as PtO2 in only some functionals (325 to 400 °C in RPBE), so that may be their error. At 325 °C that gas's vapour pressure is about 1e-10 Pa in rev-vdW-DF2, 1e-17 Pa in r²SCAN+rVV10, 1e-11 Pa in optB88-vdW and 1e3 Pa in RPBE.", "rev-vdW-DF2": 250.0, "r²SCAN+rVV10": 350.0, "optB88-vdW": 200.0, "RPBE": 0.0}, {"member": "O2 and then NH3", "note": "With shared crowding, 150 K. The precursor's own deposition leaves 0 K of rev-vdW-DF2's window if its carbon can also become graphite with no barrier. At 325 °C rev-vdW-DF2 favours solid C after Pt(acac)2, by 1.08 eV an atom; and Pt3O4 after O2, by 0.10 eV an atom. The model keeps such atoms on top, for another dose to remove, so a real film may be less pure, or that solid. The precursor's carbon has no sink in the model's main runs, so any that stays shuts the face, and limits the growth by assumption. A lack of deposition by the precursor alone, or a window's upper end, is therefore no sign that it's stable. PtO2 leaves as fast as its vapour pressure in the model allows at 450 to 500 °C in optB88-vdW. That rate is an upper bound, and the pressure can be several powers of ten off, so any etching, onset or end of growth there is unsure. Up to 400 °C the film is etched as PtO2 in only some functionals (325 and 400 °C in RPBE), so that may be their error. At 325 °C that gas's vapour pressure is about 1e-10 Pa in rev-vdW-DF2, 1e-17 Pa in r²SCAN+rVV10, 1e-11 Pa in optB88-vdW and 1e3 Pa in RPBE.", "rev-vdW-DF2": 200.0, "r²SCAN+rVV10": 150.0, "RPBE": 0.0}, {"member": "O3", "note": "With shared crowding, 25 K. The precursor's own deposition leaves 0 K of rev-vdW-DF2's window if its carbon can also become graphite with no barrier. At 300 °C rev-vdW-DF2 favours solid C after Pt(acac)2, by 1.09 eV an atom; and PtO2 after O3, by 0.67 eV an atom. The model keeps such atoms on top, for another dose to remove, so a real film may be less pure, or that solid. The precursor's carbon has no sink in the model's main runs, so any that stays shuts the face, and limits the growth by assumption. A lack of deposition by the precursor alone, or a window's upper end, is therefore no sign that it's stable. PtO2 leaves as fast as its vapour pressure in the model allows at 425 to 650 °C in rev-vdW-DF2; 625 to 650 °C in r²SCAN+rVV10; 450 to 650 °C in optB88-vdW; 75 to 300 °C in RPBE. That rate is an upper bound, and the pressure can be several powers of ten off, so any etching, onset or end of growth there is unsure. Near or below the simulated amounts of O*, DFT's layers rebuild the face or react, so their saturation is unsure, and a real face may go on reacting.", "rev-vdW-DF2": 250.0, "r²SCAN+rVV10": 250.0, "RPBE": 0.0}, {"member": "O3 and then H2", "note": "With shared crowding, 325 K. The precursor's own deposition leaves 125 K of rev-vdW-DF2's window if its carbon can also become graphite with no barrier. At 225 °C rev-vdW-DF2 favours solid C after Pt(acac)2, by 0.98 eV an atom; and PtO2 after O3, by 0.75 eV an atom. The model keeps such atoms on top, for another dose to remove, so a real film may be less pure, or that solid. The precursor's carbon has no sink in the model's main runs, so any that stays shuts the face, and limits the growth by assumption. A lack of deposition by the precursor alone, or a window's upper end, is therefore no sign that it's stable. PtO2 leaves as fast as its vapour pressure in the model allows at 425 to 650 °C in rev-vdW-DF2; 625 to 650 °C in r²SCAN+rVV10; 450 to 650 °C in optB88-vdW; 75 to 300 °C in RPBE. That rate is an upper bound, and the pressure can be several powers of ten off, so any etching, onset or end of growth there is unsure.", "rev-vdW-DF2": 375.0, "r²SCAN+rVV10": 375.0, "optB88-vdW": 300.0, "RPBE": 0.0}, {"member": "Si2H6", "note": "The precursor's carbon has no sink in the model's main runs, so any that stays shuts the face, and limits the growth by assumption. A lack of deposition by the precursor alone, or a window's upper end, is therefore no sign that it's stable. Near or below the simulated amounts of Si*, DFT's layers rebuild the face or react, so their saturation is unsure, and a real face may go on reacting.", "rev-vdW-DF2": 0.0, "r²SCAN+rVV10": 0.0, "optB88-vdW": 0.0, "RPBE": 0.0}, {"member": "SiH(CH3)3", "note": "The precursor's carbon has no sink in the model's main runs, so any that stays shuts the face, and limits the growth by assumption. A lack of deposition by the precursor alone, or a window's upper end, is therefore no sign that it's stable. Near or below the simulated amounts of Si*, DFT's layers rebuild the face or react, so their saturation is unsure, and a real face may go on reacting.", "rev-vdW-DF2": 0.0, "r²SCAN+rVV10": 0.0, "optB88-vdW": 0.0, "RPBE": 0.0}, {"member": "SiH4", "note": "The precursor's carbon has no sink in the model's main runs, so any that stays shuts the face, and limits the growth by assumption. A lack of deposition by the precursor alone, or a window's upper end, is therefore no sign that it's stable. Near or below the simulated amounts of Si*, DFT's layers rebuild the face or react, so their saturation is unsure, and a real face may go on reacting.", "rev-vdW-DF2": 0.0, "r²SCAN+rVV10": 0.0, "optB88-vdW": 0.0, "RPBE": 0.0}, {"member": "Zn(C2H5)2", "note": "The precursor's carbon has no sink in the model's main runs, so any that stays shuts the face, and limits the growth by assumption. A lack of deposition by the precursor alone, or a window's upper end, is therefore no sign that it's stable. Zn leaves as fast as its vapour pressure in the model allows at 75 °C in rev-vdW-DF2; 200 to 650 °C in r²SCAN+rVV10. That rate is an upper bound, and the pressure can be several powers of ten off, so any etching, onset or end of growth there is unsure.", "rev-vdW-DF2": 0.0, "r²SCAN+rVV10": 0.0, "optB88-vdW": 0.0, "RPBE": 0.0}, {"member": "chd", "note": "The precursor's carbon has no sink in the model's main runs, so any that stays shuts the face, and limits the growth by assumption. A lack of deposition by the precursor alone, or a window's upper end, is therefore no sign that it's stable. At 125 to 150 °C in optB88-vdW the cycles don't settle, but swing, and their mean is given. Such swings need the model's uniform layer, and may not be real.", "rev-vdW-DF2": 0.0, "r²SCAN+rVV10": 0.0, "optB88-vdW": 0.0, "RPBE": 0.0}]}]}